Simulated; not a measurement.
{"reaction": "MoO2Br2 + C6H5OH → MoO(OC6H5)(OH)Br2", "site": "C6H5OH stands for a phenolic hydroxyl. The surface is an oxidised carbon mask, or a resist.", "what": "Addition across Mo=O. It breaks H–O, and makes Mo–O and H–O.", "about": "In area-selective deposition, unwanted growth often starts at a few sites or flaws of the surface that should stay bare. This is one first reaction at such a site, of a precursor, a fragment of one, an inhibitor, a co-reactant or a by-product. The second reactant is a small molecule that stands for one site of a surface, and its other groups only cap the bonds that would go on into the solid. It's free in the gas, so it lacks the solid's stiffness, crowding and neighbouring sites, and a cap that bends round and binds can set a value or a trend. Each molecule is taken as a monomer, though some dimerise, as many of Al's do. The entropies and rates are those of two free molecules, so they don't give a chance of sticking to a surface. The reaction was listed by rule, so the same pair may react faster in another way, and its molecules may never have been made. A complex may be held by a cap, and needn't be the lowest. Formulas show which atoms were joined at the start, and no multiple bonds.", "method": {"program": "PySCF 2.15.1, in Gaussian basis sets with density fitting. Elements beyond Kr have scalar-relativistic core potentials, and lighter ones no relativity.", "search": "The learned potential OrbMol-v2 searched each molecule's shapes, conformers and spins. It sought the path from random guesses with the bonds half made, and by drawing the free molecules together, and followed each saddle down on both sides. Isomers of one complex are taken to interconvert freely.", "structures": "The lowest few forms of each molecule and the lowest path's saddles were relaxed in ωB97X-D3(BJ), in def2-TZVP with def2-SVP on C and H. So were that path's intermediates, and the reactants' complex and the deepest one where the potential binds them by over 34 kJ/mol, in one whole spin. That functional also gave the harmonic vibrations (by finite differences), the dipoles, the Mayer bond orders and the Hirshfeld charges, whose free atoms are spherical, spin-restricted Hartree–Fock ones.", "energies": "Single points on those structures in def2-TZVPD, with no counterpoise correction. ωB97M-V is the main method, and each molecule has the spin that is lowest in it. Open shells are unrestricted, and so is a singlet saddle, pair's complex or molecule with a partly filled d shell, where ωB97X-D3(BJ) finds that lower. Those states were tested for stability only in that functional, from which the others start. The d⁰ molecules of Cr, Ru and Os were tested too, unless a doubt says otherwise, but are taken as open shells only where all four functionals prefer that by 8 kJ/mol or more, since exact exchange favours it. Other singlet molecules are restricted and untested. r²SCAN has no exact exchange, and usually puts barriers too low. Spin–orbit coupling is left out, but for the levels of free O, OH and halogen atoms, which are from separate first-order PBE0 runs in our DFT code.", "thermal_terms": "Ideal gases at 1 bar, of rigid rotors with unscaled harmonic vibrations, each in one conformer. The entropy of modes under about 100 cm⁻¹ is damped by Grimme's formula. All the methods share these terms.", "rates": "Transition-state theory from the free reactants over each saddle, with Eckart's tunnelling. That is in series with their meeting, as hard spheres 5 Å across, and with the products' parting, by detailed balance with such a meeting (or for a single product, with its falling apart at kT/h). They're forward rates, in the limit of high pressure, with any complex in a steady state. An error of 10 kJ/mol changes one eightfold at 300 °C. The shared entropies' error can be tenfold too, and isn't in the spread."}, "known_errors": ["Against measurements on small molecules, ωB97M-V missed three of our five marks. Its reaction enthalpies are off by 7 kJ/mol on average (8%) in 27 cases with no transition metal, which passed, and by 20 (24%) in 14 with one, which missed. Its 16 rates of abstraction are off threefold on average, which passed. Its 12 other rates are off twentyfold, and their changes between like cases by 106%, which missed. The worst are its only two of transition metals: Ti(NMe2)4 with NH3 is ten million times too slow, for no known reason, and Fe(CO)4 with H2, which changes spin, 20,000 times too fast. Its 20 activation energies are off by 7 kJ/mol (42%), which missed. In that order CCSD(T), which lacks that Ti case, is off by 6%, 16%, elevenfold, eightfold and 21%. Four more cases have no calculated rate. Nearly all the rates are of silanes and germanes, and none is of Mo, W, Ru, Rh or Ir, nor of an exchange between centres, a silylation, an addition to an oxo or a transfer of O.", "In 47 random cases with a rate, most of them small, a separate search from other random starts gave one over ten times higher in 1 (2%), by 300,000 times, and over ten times lower in 2.", "DFT refines only the potential's lowest saddle for a stage, unless that fails. ", "No site's model was checked against a measurement on a surface. So a small difference between two sites may be chance."], "molecules": {"MoO2Br2": {"spin": "singlet", "charges_e": ["Mo +0.83"], "dipole_D": 1.25, "symmetry_number": 2}, "C6H5OH": {"spin": "singlet", "reacting_bonds": ["H–O 0.96 Å, order 0.96"], "dipole_D": 1.35, "symmetry_number": 1}, "MoO(OC6H5)(OH)Br2": {"spin": "singlet", "reacting_bonds": ["Mo–O 1.85 Å, order 1.00", "H–O 0.96 Å, order 0.93"], "charges_e": ["Mo +0.86"], "dipole_D": 3.13, "symmetry_number": 1}}, "the_parted_bond_in_the_product": "H–O 4.16 Å, order 0.00", "reaction_enthalpy_at_298_K_kJ_mol": {"ωB97M-V": -17.9, "PW6B95-D3(BJ)": -27.3, "PBE0-D3(BJ)": -28.9, "r²SCAN-D4": -37.7, "range": "19.8 kJ/mol, 71% of their mean size", "signs": "agree"}, "of_which_zero_point_kJ_mol": 1.8, "reaction_entropy_at_298_K_J_mol_K": -173.6, "ωB97M-V_reaction_free_energy_at_1_bar_kJ_mol": {"100 °C": 47.8, "200 °C": 66.5, "300 °C": 85.0, "400 °C": 103.5}, "paths": [{"whole_spin": "singlet", "tries": 176, "path": "The lowest found. A lower one may exist.", "stages": [{"saddle_between": "the reactants' complex and the product, by descents on the potential, whose saddle is like this one", "imaginary_mode_cm-1": "1384i", "enthalpy_over_the_free_reactants_at_298_K_kJ_mol": {"ωB97M-V": 76.7, "PW6B95-D3(BJ)": 70.6, "PBE0-D3(BJ)": 63.8, "r²SCAN-D4": 54.9, "range": "21.8 kJ/mol, 33% of their mean size", "signs": "agree"}, "of_which_zero_point_kJ_mol": -8.8, "entropy_at_298_K_J_mol_K": -177.5, "parting": ["H–O 1.26 Å, order 0.37"], "forming": ["Mo–O 2.14 Å, order 0.53", "H–O 1.17 Å, order 0.53"], "charge_on_the_first_reactants_atoms_e": 0.01, "structure_Å": "Mo 0.00 0.00 0.00; Br -1.72 1.58 -0.47; Br -1.42 -1.94 -0.23; O 1.37 0.80 -0.81; O 0.27 0.11 1.62; O 1.42 -1.39 -0.79; H 1.79 -0.24 -1.15; C 1.41 -2.63 -1.38; C 1.52 -3.77 -0.58; H 1.59 -3.65 0.51; C 1.52 -5.03 -1.18; H 1.60 -5.92 -0.55; C 1.42 -5.15 -2.56; H 1.42 -6.14 -3.03; C 1.31 -4.00 -3.36; H 1.23 -4.09 -4.44; C 1.30 -2.74 -2.77; H 1.21 -1.83 -3.37"}], "lowest_complexes_found": [{"what": "the reactants' complex", "enthalpy_over_the_free_reactants_at_298_K_kJ_mol": {"ωB97M-V": -30.6, "PW6B95-D3(BJ)": -27.8, "PBE0-D3(BJ)": -26.5, "r²SCAN-D4": -26.1, "range": "4.5 kJ/mol, 16% of their mean size", "signs": "agree"}, "entropy_at_298_K_J_mol_K": -166.8, "parting": ["H–O 0.97 Å, order 0.93"], "forming": ["Mo–O 2.59 Å, order 0.17", "H–O 2.46 Å, order 0.00"], "charge_on_the_first_reactants_atoms_e": -0.1}]}], "rates": {"°C": [100, 200, 300, 400], "log10_rate_constant_cm3_per_molecule_and_s": {"ωB97M-V": [-25.9, -23.9, -22.5, -21.5], "PW6B95-D3(BJ)": [-25.1, -23.2, -21.9, -21.0], "PBE0-D3(BJ)": [-24.1, -22.5, -21.3, -20.5], "r²SCAN-D4": [-22.9, -21.5, -20.5, -19.8], "range": [3.0, 2.4, 2.0, 1.7]}, "ωB97M-V_log10_chance_per_collision": [-16.3, -14.3, -13.0, -12.0], "ωB97M-V_limited_at_300_°C_by": "a saddle", "ωB97M-V_tunnelling_factor_at_the_highest_saddle": [4.4, 2.3, 1.7, 1.5]}, "run_times": ["search over shapes, conformers and spins, with the learned potential OrbMol-v2, 3 runs (5 to 18 atoms): 17 to 69 s each on 4 vCPUs (AMD EPYC, Intel Xeon).", "ωB97X-D3(BJ) relaxations and vibrations, and single points in four functionals, in PySCF (5 atoms): 280 s on 8 vCPUs (AMD EPYC).", "ωB97X-D3(BJ) relaxations and vibrations, and single points in four functionals, in PySCF (13 atoms): 454 s on 4 vCPUs (Intel Xeon).", "ωB97X-D3(BJ) relaxations and vibrations, and single points in four functionals, in PySCF (18 atoms): 2,350 s on 16 vCPUs (AMD EPYC).", "search for a reaction's path, with the learned potential OrbMol-v2, 2 runs (18 atoms): 548 to 631 s each on 16 vCPUs (AMD EPYC).", "ωB97X-D3(BJ) saddle search and vibrations, and single points in four functionals, in PySCF (18 atoms): 1,937 s on 16 vCPUs (AMD EPYC).", "ωB97X-D3(BJ) relaxation of a complex, its vibrations, and single points in four functionals, in PySCF (18 atoms): 2,800 s on 16 vCPUs (AMD EPYC)."]}